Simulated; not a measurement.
{"series": "Sn clusters on Ru(0001), with a full layer of H in fcc hollows", "what_changes": "the number of atoms", "about": "These values are gathered from the members' own records, and the series may have further members that aren't given here. A pair of members is compared in the methods that have both. The methods disagree on it if two put it in opposite orders, each by more than any stated margin, and it's otherwise too close to tell if one is within that margin. Signs are counted likewise. A percentage is null where the mean size is within the margin. Agreement between methods doesn't show that they're right.", "quantities": [{"quantity": "heaped less flat, for the whole cluster (positive if flat is lower), in eV", "methods_and_checks": ["Slab DFT in our DFT code, on the lowest flat and heaped clusters that a search with learned potentials and DFT found. Each semilocal method relaxed those, and any hybrid's or VASP's values are single points. A positive binding is a gain. One that breaks or much stretches a bond of the slab counts as reacted, and is used only where no other was found, or where most clusters react. A cluster is heaped if an atom sits on top of others, or stands over 1.2 Å above one and clearly further from the slab, so an upright one counts. Any other is called flat, and can be tilted, puckered or even three-dimensional. Either may be a saddle. This method missed our own marks against measurements. In r²SCAN+rVV10, dimers' binding on metals had a median error of 47% (0.09 eV; always guessing the measured median gives 34%), too strong in 6 of 14, with the right sign in 10 of 11 changes over 0.1 eV. Lone atoms' binding, nearly all on metals, had a median error of 26% (0.53 eV; always guessing the measured median gives 15%), too strong in 21 of 26, with the right sign in 48 of 62 changes over 0.1 eV. Whether the flat cluster of six is the lower gave the observed wetting in 50 of 59 pairs, and wrongly said 'wets' in 9 and 'does not wet' in 0, while guessing that metals alone are wetted gets 50. No nitride, silica or passivated face was among these. The search can miss a form's lowest cluster, and the slab, its mesh or a sheet's cell can be too small. A search of twice the effort from another seed, on 25 random pairs whose surface mostly stays intact, ended over 0.1 eV lower for 8 of 129 structures and as much higher for 1 (by at most 1.2 eV, or 11% of that one's binding against free atoms). It found 6 forms that the first hadn't, and missed 3. With a denser mesh (and a metal one layer thicker) or a wider sheet, the binding per atom of 12 clusters of four against free atoms moved by at most 0.09 eV (2%). Heaped less flat moved by at most 0.11 eV (10% of its mean size), but for one case whose new search missed the lowest heap, by 2.0 eV."], "members": [{"member": "2 atoms", "note": "Its own record lists doubts.", "r²SCAN+rVV10": 2.54, "RPBE": 2.01, "PBEsol": 2.7}, {"member": "3 atoms", "note": "Its own record lists doubts.", "r²SCAN+rVV10": 1.73}, {"member": "4 atoms", "note": "Its own record lists doubts.", "r²SCAN+rVV10": 1.9, "RPBE": 1.45, "PBEsol": 1.96}, {"member": "5 atoms", "note": "Its own record lists doubts.", "r²SCAN+rVV10": 1.57, "RPBE": 1.09, "PBEsol": 1.57}, {"member": "6 atoms", "note": "A reacted structure lies 0.6 eV lower in r²SCAN+rVV10. Its own record lists doubts.", "r²SCAN+rVV10": 0.64, "RPBE": 0.29, "PBEsol": 0.77}], "agreement": {"margin": 0.05, "all methods": {"on_each_member's_sign": {"agree": 4, "disagree": 0}, "on_each_pair's_order": {"agree": 6, "disagree": 0}}, "RPBE against r²SCAN+rVV10": {"on_each_member's_sign": {"agree": 4, "disagree": 0}, "on_each_pair's_order": {"agree": 6, "disagree": 0}, "mean_difference": -0.453, "mean_absolute_difference_as_percent_of_the_mean_size": 27.2, "mean_absolute_difference_in_changes_between_members_as_percent_of_their_mean_size": 9.5}, "PBEsol against r²SCAN+rVV10": {"on_each_member's_sign": {"agree": 4, "disagree": 0}, "on_each_pair's_order": {"agree": 6, "disagree": 0}, "mean_difference": 0.0875, "mean_absolute_difference_as_percent_of_the_mean_size": 5.3, "mean_absolute_difference_in_changes_between_members_as_percent_of_their_mean_size": 9.1}}}, {"quantity": "binding of the last atom, against a lone adatom, in eV", "methods_and_checks": ["Slab DFT in our DFT code, on the lowest flat and heaped clusters that a search with learned potentials and DFT found. Each semilocal method relaxed those, and any hybrid's or VASP's values are single points. A positive binding is a gain. One that breaks or much stretches a bond of the slab counts as reacted, and is used only where no other was found, or where most clusters react. A cluster is heaped if an atom sits on top of others, or stands over 1.2 Å above one and clearly further from the slab, so an upright one counts. Any other is called flat, and can be tilted, puckered or even three-dimensional. Either may be a saddle. This method missed our own marks against measurements. In r²SCAN+rVV10, dimers' binding on metals had a median error of 47% (0.09 eV; always guessing the measured median gives 34%), too strong in 6 of 14, with the right sign in 10 of 11 changes over 0.1 eV. Lone atoms' binding, nearly all on metals, had a median error of 26% (0.53 eV; always guessing the measured median gives 15%), too strong in 21 of 26, with the right sign in 48 of 62 changes over 0.1 eV. Whether the flat cluster of six is the lower gave the observed wetting in 50 of 59 pairs, and wrongly said 'wets' in 9 and 'does not wet' in 0, while guessing that metals alone are wetted gets 50. No nitride, silica or passivated face was among these. The search can miss a form's lowest cluster, and the slab, its mesh or a sheet's cell can be too small. A search of twice the effort from another seed, on 25 random pairs whose surface mostly stays intact, ended over 0.1 eV lower for 8 of 129 structures and as much higher for 1 (by at most 1.2 eV, or 11% of that one's binding against free atoms). It found 6 forms that the first hadn't, and missed 3. With a denser mesh (and a metal one layer thicker) or a wider sheet, the binding per atom of 12 clusters of four against free atoms moved by at most 0.09 eV (2%). Heaped less flat moved by at most 0.11 eV (10% of its mean size), but for one case whose new search missed the lowest heap, by 2.0 eV."], "members": [{"member": "2 atoms", "note": "The lone adatom has pushed an H beneath the metal's top layer. So a binding against lone adatoms counts that gain for every one of them, and doesn't say how atoms bind when they meet on the intact surface. Its own record lists doubts.", "r²SCAN+rVV10": 0.09, "RPBE": 0.04, "PBEsol": 0.12}, {"member": "3 atoms", "note": "The lone adatom has pushed an H beneath the metal's top layer. So a binding against lone adatoms counts that gain for every one of them, and doesn't say how atoms bind when they meet on the intact surface. Its own record lists doubts.", "r²SCAN+rVV10": 0.02, "RPBE": -0.03, "PBEsol": 0.08}, {"member": "4 atoms", "note": "The lone adatom has pushed an H beneath the metal's top layer. So a binding against lone adatoms counts that gain for every one of them, and doesn't say how atoms bind when they meet on the intact surface. Its own record lists doubts.", "r²SCAN+rVV10": 0.12, "RPBE": 0.04, "PBEsol": 0.15}, {"member": "5 atoms", "note": "The lone adatom has pushed an H beneath the metal's top layer. So a binding against lone adatoms counts that gain for every one of them, and doesn't say how atoms bind when they meet on the intact surface. Its own record lists doubts.", "r²SCAN+rVV10": -0.11, "RPBE": -0.2, "PBEsol": -0.16}, {"member": "6 atoms", "note": "The lone adatom has pushed an H beneath the metal's top layer. So a binding against lone adatoms counts that gain for every one of them, and doesn't say how atoms bind when they meet on the intact surface. A reacted structure lies 0.6 eV lower in r²SCAN+rVV10. Its own record lists doubts.", "r²SCAN+rVV10": -0.98, "RPBE": -0.88, "PBEsol": -0.85}], "agreement": {"margin": 0.05, "all methods": {"on_each_member's_sign": {"agree": 2, "disagree": 0, "too_close_to_tell": 3}, "on_each_pair's_order": {"agree": 8, "disagree": 0, "too_close_to_tell": 2}}, "RPBE against r²SCAN+rVV10": {"on_each_member's_sign": {"agree": 2, "disagree": 0, "too_close_to_tell": 3}, "on_each_pair's_order": {"agree": 9, "disagree": 0, "too_close_to_tell": 1}, "mean_difference": -0.034, "mean_absolute_difference_as_percent_of_the_mean_size": 28.0, "mean_absolute_difference_in_changes_between_members_as_percent_of_their_mean_size": 17.1}, "PBEsol against r²SCAN+rVV10": {"on_each_member's_sign": {"agree": 4, "disagree": 0, "too_close_to_tell": 1}, "on_each_pair's_order": {"agree": 8, "disagree": 0, "too_close_to_tell": 2}, "mean_difference": 0.04, "mean_absolute_difference_as_percent_of_the_mean_size": 22.7, "mean_absolute_difference_in_changes_between_members_as_percent_of_their_mean_size": 16.2}}}]}